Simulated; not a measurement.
{"material": "Im-3m Mo(110) on I-42d AgAlTe₂(110)", "family": "metals on semiconductors and insulators", "design": {"substrate": "AgAlTe2", "film": "Mo", "fit": 1}, "method": "One abrupt interface between two stoichiometric slabs in vacuum, at 0 K, with the film strained to the substrate. Indices are on the axes of each space group's standard setting. Each crystal was relaxed beforehand in r²SCAN+rVV10 in VASP. The learned potential PET-MAD ranked its faces and endings, and with D3 chose the arrangement, and but for magnetic metals and some other magnets set the film's thinning and inner displacements and each slab's far face, which DFT holds as they are. r²SCAN+rVV10 in our DFT code (PAW, 480 eV, dipole correction) relaxed up to 6 Å on each side of the interface, and the same atoms of each slab alone, for up to three pairs of endings. The values are those of the pair with the highest work of separation less the cost of its two cuts, which is the potential's less what the bare slabs gain in DFT. Band edges are those of the unstrained bulk crystals in HSE06, plus any spin–orbit shift from r²SCAN in VASP, lined up by the atoms' potentials in each slab's middle, and followed to the interface along any field there.", "check_against_measurements": {"summary": "The barriers were compared with published measurements on 249 pairs, whatever face was measured and with a pair's two barriers related by its measured gap, and were 0.45 eV off for electrons and 0.53 for holes (root mean square), with the largest misses on wide gaps. Their differences between two substrates under one metal beat predicting none, though for electrons only narrowly without the gaps of over 5 eV, but those between two metals on one substrate didn't: they were 0.44 eV off against 0.38, though 70% of those measured at 0.2 eV or more had the right sign. The works were compared with those of 62 pairs, mostly from liquid drops on ceramics or glass and then raised by 28% (the median by which the solid metals' calculated surface energies exceed their liquids' measured surface tensions), and were 0.76 J/m² too high on average, most of all on nitrides, SiC and diamond, and their differences were worse than predicting none (1.04 against 0.54 J/m²). The dipole is unchecked. Where two metals' barriers were calculated to differ by 0.65 eV or more, the measured difference was typically a third of that, so a ranking of metals is the calculation's, and may not hold in real contacts. The 25 electron barriers that were calculated at 0.6 eV or less, with 1.5 eV or more for holes, were 0.5 eV too low on average. About a fifth of the library was added after this comparison: most of its magnets, ordered alloys and semimetals, every crystal of over 24 atoms, and those with Pr, Nd or a noble gas. Eleven electron barriers with those metals, seven of them Cr's, were then 0.77 eV off, or 0.43 without Cr on BN, which was 2.2 eV too low. Three more were stopped unfinished.", "properties": {"electron barrier": {"bar": "missed, with an error in a change of substrate of 0.63 eV, against a bar of 0.40 and 1.31 for predicting no change", "least_change_taken_as_resolved": "0.65 eV"}, "hole barrier": {"bar": "missed, with an error in a change of substrate of 0.80 eV, against a bar of 0.40 and 1.71 for predicting no change", "least_change_taken_as_resolved": "0.8 eV"}}, "failed": {"a barrier's change between two metals on one substrate": "an error of 0.44 eV, against a bar of 0.40 and 0.38 for predicting no change", "work of separation": "an error in a change of 1.04 J/m², against a bar of 0.45 and 0.54 for predicting no change"}}, "warnings": ["Nothing tests how far the two crystals would react in time, or whether this interface could be grown. Other faces, endings or oxygen contents can give very different values."], "caution": "Some of these results are doubtful; see the notes after them.", "substrate": {"formula": "AgAlTe2", "space_group": "I-42d", "lattice_lengths_A": [6.338, 6.338, 12.03], "face": "(110)", "cells_in_the_ending": 1, "outer_planes_before_relaxing": "AgAlTe₂, AgAlTe₂ at 2.3 Å", "on_the_relaxed_bare_face": "each element's outermost atom lies at a depth of 0.0 Å for Te, 1.3 Å for Al and 1.3 Å for Ag", "hse06_gap_eV": 1.96, "r2scan_rvv10_gap_without_spin_orbit_coupling_eV": 1.71, "spin_orbit_coupling_included": true, "bare_ionisation_energy_eV": 5.51, "bare_electron_affinity_eV": 3.55}, "film": {"formula": "Mo", "space_group": "Im-3m", "lattice_lengths_A": [3.149, 3.149, 3.149], "face": "(110)", "cells_in_the_ending": 1, "outer_planes_before_relaxing": "Mo, Mo at 2.2 Å", "note": "The lattice lengths are the unstrained crystal's, and the bare levels the strained film's.", "bare_work_function_eV": 4.76}, "fit": "8 cells of Mo(110) on 1 of AgAlTe₂(110), with [1-1-2] along [1-11], in 53.9 Å² and 84 atoms; the film is strained by +0.6% and −4.5% in the plane and +1.3% along its normal", "values": {"electron_barrier_eV": 0.78, "hole_barrier_eV": 1.19, "work_of_separation_J_per_m2": 1.91, "shortest_distance_across_A": 2.58, "interface_dipole_eV": 0.44}, "standard_errors": {}, "definitions": {"electron_barrier_eV": "The substrate's conduction edge less the Fermi level.", "hole_barrier_eV": "The Fermi level less the substrate's valence edge.", "work_of_separation_J_per_m2": "The energy to part the interface into two relaxed slabs, with the film still strained.", "shortest_distance_across_A": "The shortest distance between an atom of the substrate and one of the film.", "interface_dipole_eV": "How far joining raises the film's levels against the substrate's, from where a common vacuum level puts them."}, "search": ["the learned potential PET-MAD, with D3's dispersion, relaxed 32 placings, and has a work of separation of 1.98 J/m² for this one", "AgAlTe₂ ends, before relaxing and in one cell of its face, in AgAlTe₂, AgAlTe₂ at 2.3 Å"], "other_endings": [], "bonding": "shortest distance across 2.58 Å (Mo–Al, the film's atom first); contacts within 1.17 times their covalent radii and 0.7 Å of both atoms' shortest: Mo–Al 5.6 per nm² at 2.58–2.83 Å, Mo–Ag 5.6 per nm² at 2.73–3.09 Å, Mo–Te 11.1 per nm² at 2.76–2.92 Å", "structure": {"cell_A": [[7.501, 0.0, 0.0], [-2.146, 7.187, 0.0], [0.0, 0.0, 46.08]], "symbols": "Te Ag Al Te Te Ag Al Te Te Ag Al Te Te Ag Al Te Te Ag Al Te Te Ag Al Te Te Ag Al Te Te Ag Al Te Te Ag Al Te Mo Mo Mo Mo Mo Mo Mo Mo Mo Mo Mo Mo Mo Mo Mo Mo Mo Mo Mo Mo Mo Mo Mo Mo Mo Mo Mo Mo Mo Mo Mo Mo Mo Mo Mo Mo Mo Mo Mo Mo Mo Mo Mo Mo Mo Mo Mo Mo", "substrate_atoms": 36, "positions_from_the_learned_potential_A": [[0.2, 2.84, 7.07], [7.16, 0.5, 8.33], [2.14, 3.8, 8.33], [2.62, 6.29, 7.71], [3.98, 2.7, 9.8], [-0.66, 3.46, 9.62], [3.73, 0.08, 9.89], [-0.85, 6.29, 10.04], [2.86, 6.36, 12.03], [2.68, 3.59, 12.12], [0.0, 0.0, 12.12], [0.08, 2.62, 12.21], [-0.99, 6.22, 14.27], [3.75, -0.0, 14.36], [-1.07, 3.59, 14.36], [3.94, 2.77, 14.45], [0.19, 2.77, 16.51], [0.0, 0.0, 16.6], [2.68, 3.59, 16.6], [2.76, 6.22, 16.69], [3.83, 2.62, 18.75], [-1.07, 3.59, 18.84], [3.75, -0.0, 18.84], [-0.89, 6.36, 18.93], [2.85, 6.35, 20.98], [2.59, 3.59, 21.01], [5.33, 7.16, 21.06], [0.03, 2.59, 21.21], [-0.95, 6.22, 23.22], [3.72, 0.16, 23.2], [6.37, 3.57, 23.34], [3.85, 2.88, 23.4], [0.08, 2.49, 25.53], [5.64, 5.2, 25.6], [2.96, 3.61, 25.81], [2.71, 6.4, 25.62], [2.86, 1.34, 39.01], [4.06, 0.44, 36.85], [2.85, 1.34, 34.6], [4.06, 0.44, 32.36], [2.86, 1.35, 30.12], [4.03, 0.49, 27.9], [2.99, 4.04, 39.01], [4.2, 3.14, 36.85], [2.99, 4.03, 34.6], [4.2, 3.14, 32.37], [2.99, 4.04, 30.1], [4.25, 3.13, 27.98], [0.31, 0.44, 39.01], [-0.63, 6.73, 36.85], [0.31, 0.44, 34.6], [-0.63, 6.73, 32.36], [0.32, 0.44, 30.07], [-0.64, 6.73, 27.96], [0.45, 3.14, 39.01], [1.65, 2.24, 36.85], [0.44, 3.14, 34.6], [1.65, 2.24, 32.35], [0.45, 3.13, 30.07], [1.7, 2.26, 27.84], [0.58, 5.84, 39.01], [1.79, 4.93, 36.85], [0.58, 5.83, 34.6], [1.78, 4.93, 32.36], [0.58, 5.83, 30.08], [1.76, 4.96, 27.88], [3.12, 6.73, 39.01], [4.33, 5.83, 36.85], [3.12, 6.73, 34.6], [4.33, 5.83, 32.35], [3.12, 6.74, 30.08], [4.32, 5.84, 27.89], [5.4, 2.24, 39.01], [6.61, 1.34, 36.85], [5.4, 2.24, 34.6], [6.61, 1.34, 32.36], [5.42, 2.23, 30.11], [6.59, 1.33, 27.83], [5.54, 4.94, 39.01], [-0.76, 4.03, 36.85], [5.53, 4.93, 34.6], [-0.76, 4.03, 32.36], [5.55, 4.93, 30.13], [-0.73, 4.02, 27.85]], "relaxed_positions_A": [[0.2, 2.84, 7.07], [7.16, 0.5, 8.33], [2.14, 3.8, 8.33], [2.62, 6.29, 7.71], [3.98, 2.7, 9.8], [-0.66, 3.46, 9.62], [3.73, 0.08, 9.89], [-0.85, 6.29, 10.04], [2.86, 6.36, 12.03], [2.68, 3.59, 12.12], [0.0, 0.0, 12.12], [0.08, 2.62, 12.21], [-0.99, 6.22, 14.27], [3.75, 0.0, 14.36], [-1.07, 3.59, 14.36], [3.94, 2.77, 14.45], [0.19, 2.77, 16.51], [0.0, 0.0, 16.6], [2.68, 3.59, 16.6], [2.76, 6.22, 16.69], [3.83, 2.62, 18.75], [-1.07, 3.59, 18.84], [3.75, 0.0, 18.84], [-0.89, 6.36, 18.93], [2.85, 6.33, 20.96], [2.57, 3.57, 21.0], [5.34, 7.15, 21.08], [0.01, 2.58, 21.2], [-0.95, 6.21, 23.22], [3.75, 0.14, 23.19], [6.33, 3.56, 23.33], [3.81, 2.87, 23.37], [0.07, 2.58, 25.51], [5.56, 5.25, 25.62], [2.95, 3.55, 25.8], [2.65, 6.35, 25.62], [2.87, 1.35, 39.05], [4.08, 0.45, 36.88], [2.87, 1.34, 34.63], [4.07, 0.45, 32.38], [2.87, 1.37, 30.16], [4.06, 0.47, 27.94], [3.01, 4.04, 39.05], [4.21, 3.14, 36.88], [3.0, 4.04, 34.63], [4.21, 3.14, 32.4], [3.0, 4.05, 30.15], [4.24, 3.13, 27.99], [0.33, 0.45, 39.05], [-0.61, 6.74, 36.88], [0.32, 0.45, 34.63], [-0.62, 6.74, 32.39], [0.32, 0.43, 30.1], [-0.61, 6.74, 27.98], [0.46, 3.15, 39.05], [1.67, 2.24, 36.88], [0.46, 3.14, 34.63], [1.66, 2.24, 32.38], [0.45, 3.13, 30.13], [1.67, 2.25, 27.93], [0.59, 5.84, 39.05], [1.8, 4.94, 36.88], [0.59, 5.84, 34.63], [1.79, 4.94, 32.39], [0.58, 5.84, 30.12], [1.77, 4.94, 27.96], [3.14, 6.74, 39.05], [4.34, 5.84, 36.88], [3.14, 6.73, 34.63], [4.34, 5.84, 32.38], [3.12, 6.74, 30.15], [4.31, 5.86, 27.97], [5.42, 2.25, 39.05], [6.62, 1.35, 36.88], [5.41, 2.24, 34.63], [6.62, 1.34, 32.39], [5.43, 2.24, 30.14], [6.61, 1.34, 27.87], [5.55, 4.94, 39.05], [-0.74, 4.04, 36.88], [5.55, 4.94, 34.63], [-0.75, 4.04, 32.38], [5.55, 4.94, 30.17], [-0.74, 4.03, 27.89]], "largest_force_eV_per_A": 0.066}, "notes_on_the_results": {"known_limit": "Against measurements of liquid metals on crystals with a gap, this method's works of separation did worse than predicting no change. They are those of ideal, clean faces, and can be many times the measured ones, above all on diamond, SiC and nitrides. Our DFT code often warns that a k-mesh, which is shifted off Γ, lacks the crystal's symmetry. For 107 bulk crystals with that warning, the HSE06 gaps were within 0.1 eV of VASP's. Its effect on the slabs is untested. ", "warnings": ["The joined cell has rearranged, moving an atom of Ag in AgAlTe₂ by 1.9 Å, and another search could end elsewhere."]}, "run_times": ["structure search with the learned potential PET-MAD and D3 (84 atoms): 100 s on 16 vCPUs (AMD EPYC).", "r²SCAN+rVV10 potentials and edges of a bulk crystal in our DFT code (8 atoms): 5 s on 16 vCPUs (AMD EPYC).", "HSE06 band edges of a bulk crystal in our DFT code (8 atoms): 17 s on 16 vCPUs (AMD EPYC).", "r²SCAN+rVV10 relaxation of a slab in our DFT code, 3 runs (36 to 84 atoms): 101 to 201 s each on 16 vCPUs (AMD EPYC, Intel Xeon).", "r²SCAN+rVV10 single point of a slab in our DFT code, 3 runs (36 to 84 atoms): 65 to 498 s each on 16 vCPUs (AMD EPYC, Intel Xeon)."]}